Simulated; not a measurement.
{"formula": "RaAlH5", "space_group": "Pna2_1", "property": "effective masses", "method": {"name": "r²SCAN without spin–orbit coupling or phonons, as the bare bands' conductivity masses, averaged over each edge's carriers at 300 K", "program": "The DFT code and BoltzTraP2 26.3.1", "known_error": "In our tests against HSE06 with spin–orbit coupling, r²SCAN's mean masses were 8% off for the electrons of 12 semiconductors and 13% off for the holes of nine, which were mostly too light."}, "notes": ["A carrier's mass is the harmonic mean over directions.", "The distance to the next band is the least at one k-point, among the states within 0.1 eV of the edge.", "Coordinates of k are in the reciprocal axes of the conventional cell.", "The remaining notes are on the crystal's structure and ground state.", "Rough estimates, from structures that learned potentials relaxed, put some other structures of this formula higher, and DFT didn't calculate them.", "Nearly all the compounds of Ra from which the hull is built are copies of like elements' compounds, so a missing competing phase is likelier than usual.", "The gap in r²SCAN is typically 20 to 30% too narrow, by our tests."], "values": {"electron_mass_mₑ": 0.65, "electron_masses_by_direction_mₑ": {"along b": 0.52, "along c": 0.73, "along a": 0.74}, "electron_density_of_states_mass_mₑ": 1.6, "effective_density_of_conduction_states_at_300_K_per_cm3": 4.9e+19, "conduction_bottom_at": "near k = (0.5, 0.26, 0.06)", "distance_to_the_next_conduction_band_eV": 0.0, "hole_mass_mₑ": 0.82, "hole_masses_by_direction_mₑ": {"along b": 0.6, "along a": 0.9, "along c": 1.1}, "hole_density_of_states_mass_mₑ": 1.3, "effective_density_of_valence_states_at_300_K_per_cm3": 3.8e+19, "valence_top_at": "near k = (0, 0, 0.4)", "distance_to_the_next_valence_band_eV": 0.0}, "structure": {"cell": {"a": 9.403, "b": 7.2, "c": 5.186}, "sites": [["Ra", "4a", 0.1871, 0.1516, 0], ["Al", "4a", 0.0405, 0.6534, 0.0193], ["H", "4a", 0.0067, 0.5407, 0.3247], ["H", "4a", 0.0777, 0.7901, 0.7564], ["H", "4a", 0.0834, 0.8329, 0.2277], ["H", "4a", 0.1364, 0.3023, 0.5156], ["H", "4a", 0.2027, 0.5472, 0.0279]], "relaxed_in": "r²SCAN", "starting_structure": "a guess, made by putting other elements into another crystal's structure, with its cell estimated from like compounds, by learned potentials and a fit to DFT's volumes"}, "ground_state": {"method": "r²SCAN", "program": "dft", "energy_above_hull_meV_per_atom": 0, "magnetic_order": "none"}, "run_times": {"this_property": ["r²SCAN single point with band energies, 6 runs (28 atoms, 36 k-points): from 17 s (bands at 36 k-points) to 1.9 min (bands at 320 k-points) on 16 vCPUs, summing to 4.0 min.", "r²SCAN single point with band energies (28 atoms, 36 k-points, bands at 1 k-point): 27 s on 4 vCPUs (Intel Xeon).", "BoltzTraP2, band interpolation and Boltzmann transport (28 atoms, 7 bands, 675 irreducible k-points): 12 s on 4 vCPUs (AMD EPYC).", "Together these used 67 vCPU-minutes."]}}